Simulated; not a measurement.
{"series": "Pairs of an interstitial O with a defect on a site of Ge in SiGe ordered as zinc blende, at the charge -1", "what_changes": "the partner", "about": "These values are gathered from the members' own records, and the series may have further members that aren't given here. A pair of members is compared in the methods that have both. The methods disagree on it if two put it in opposite orders, each by more than any stated margin, and it's otherwise too close to tell if one is within that margin. Signs are counted likewise. A percentage is null where the mean size is within the margin. Agreement between methods doesn't show that they're right.", "quantities": [{"quantity": "the relaxation volume with the Fermi level tied to the valence band's edge, in Å³", "methods_and_checks": ["Plane-wave PAW DFT, from supercells' stresses, with each method on its own lattice. Against measurements, and as a share of their mean size, HSE06 missed the volumes of 12 dopants in Si, Ge, GaAs and diamond by 20% on average, the pressure shifts of 16 levels in Si, Ge, GaAs and InP by 19%, and the traceless dipoles of 6 defects in Si and diamond by 26%, with every clear sign right. Most of those levels' shifts are largely the band's own. No other host was checked, and so no oxide or nitride."], "members": [{"member": "B on a site of Ge", "HSE06": -4.9, "DD-r²SCAN": -4.6, "r²SCAN": -4.7}, {"member": "P on a site of Ge", "HSE06": -0.8, "DD-r²SCAN": -0.2, "r²SCAN": -0.1}], "agreement": {"margin": 0.7, "all methods": {"on_each_member's_sign": {"agree": 1, "disagree": 0, "too_close_to_tell": 1}, "on_each_pair's_order": {"agree": 1, "disagree": 0}}, "DD-r²SCAN against HSE06": {"on_each_member's_sign": {"agree": 1, "disagree": 0, "too_close_to_tell": 1}, "on_each_pair's_order": {"agree": 1, "disagree": 0}, "mean_difference": 0.45, "mean_absolute_difference_as_percent_of_the_mean_size": 15.8, "mean_absolute_difference_in_changes_between_members_as_percent_of_their_mean_size": 7.3}, "r²SCAN against HSE06": {"on_each_member's_sign": {"agree": 1, "disagree": 0, "too_close_to_tell": 1}, "on_each_pair's_order": {"agree": 1, "disagree": 0}, "mean_difference": 0.45, "mean_absolute_difference_as_percent_of_the_mean_size": 15.8, "mean_absolute_difference_in_changes_between_members_as_percent_of_their_mean_size": 12.2}}}]}